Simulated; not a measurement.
{"material": "amorphous Si₅₀Y₂₆Sc₂₄ oxide", "family": "silicate, aluminate and oxynitride glasses", "design": {"Al": 0, "Mg": 0, "Sr": 0, "La": 0, "Y": 26, "Sc": 24, "Ta": 0, "Ti": 0, "nitrogen": 0}, "nominal_atomic_percent": {"Si": 18.18, "Y": 9.46, "Sc": 8.73, "O": 63.64}, "method": "One small cell of this glass, which a learned potential quenched from the melt. r²SCAN in the DFT code relaxed the atoms without spin, in a cell whose volume the potential had set, and HSE06 was run on the result. A gap lies between a cell's highest filled and lowest empty levels at Γ, so tail and defect states count. The formation energy is from the elements' crystals and O₂ and N₂ molecules, with no correction. The quench is many orders of magnitude faster than any real melt's, and the glass has no hydrogen or pores, so a deposited film may be denser or lighter. This composition may crystallise or unmix when it is really melted.", "check_against_measurements": "None of these values has been checked against measurements.", "atoms_in_the_cell": {"O": 49, "Sc": 7, "Si": 14, "Y": 7}, "shows_crystalline_order": false, "formation_energy_ev_per_atom": -3.323, "r2scan_gap_ev": 4.862, "hse06_gap_ev": 6.098, "relaxation": {"converged": true, "steps": 7, "energy_change_ev": -0.086, "largest_force_left_ev_per_angstrom": 0.04}, "structure_from_the_learned_potential": {"cubic_cell_side_angstrom": 10.074, "positions_angstrom": {"O": [[9.84, 1.853, 10.07], [0.513, 9.945, 8.361], [3.411, 4.421, 0.673], [8.477, 4.237, 8.948], [8.667, 0.683, 6.097], [4.245, 4.374, 8.235], [3.874, 3.495, 3.71], [4.165, 8.85, 3.06], [8.442, 8.121, 5.17], [0.17, 2.338, 7.45], [9.673, 9.83, 1.767], [4.815, 1.274, 2.709], [8.304, 9.077, 9.381], [3.032, 6.648, 6.358], [1.068, 4.786, 8.18], [2.187, 1.937, 8.993], [3.229, 9.314, 6.767], [5.006, 0.126, 5.112], [6.237, 2.639, 4.482], [9.082, 6.167, 7.468], [0.948, 7.81, 6.84], [0.448, 8.633, 3.947], [8.704, 2.068, 2.333], [7.643, 4.855, 4.09], [6.763, 9.615, 3.191], [5.428, 6.468, 3.181], [3.826, 1.702, 6.979], [8.505, 4.625, 1.579], [5.617, 9.596, 9.472], [9.961, 2.56, 4.784], [2.211, 4.139, 5.709], [6.702, 7.597, 8.051], [5.879, 4.864, 5.982], [8.756, 7.152, 2.658], [1.279, 1.551, 2.34], [6.066, 4.919, 9.988], [3.973, 7.336, 0.933], [7.056, 7.469, 0.671], [10.003, 6.239, 10.033], [1.14, 4.162, 2.785], [0.023, 5.957, 4.579], [5.188, 2.494, 9.817], [2.527, 0.853, 4.696], [2.801, 7.772, 8.771], [2.888, 6.542, 3.167], [3.066, 9.855, 0.479], [7.989, 3.318, 6.307], [6.023, 3.654, 2.098], [1.49, 7.944, 1.096]], "Sc": [[0.969, 5.786, 6.315], [2.641, 3.394, 7.583], [9.229, 8.001, 0.837], [4.16, 0.884, 9.194], [9.315, 4.051, 3.279], [7.031, 5.86, 2.022], [1.937, 2.797, 4.034]], "Si": [[0.679, 1.393, 8.73], [4.2, 7.269, 2.55], [9.944, 1.347, 1.554], [5.277, 10.007, 3.527], [6.94, 3.931, 5.184], [2.512, 7.948, 7.18], [4.648, 4.076, 9.801], [9.682, 5.301, 8.742], [9.213, 2.208, 6.197], [5.228, 2.794, 3.17], [2.828, 8.301, 0.202], [3.622, 0.543, 5.872], [6.757, 8.458, 9.448], [9.457, 7.379, 4.131]], "Y": [[8.619, 0.03, 3.957], [7.472, 3.083, 0.504], [1.783, 5.573, 1.361], [3.984, 5.395, 4.871], [9.045, 8.681, 7.292], [1.957, 9.605, 2.782], [6.789, 5.468, 7.939]]}}, "structure_relaxed_by_dft": {"cubic_cell_side_angstrom": 10.074, "positions_angstrom": {"O": [[9.85, 1.836, 10.062], [0.513, 9.924, 8.382], [3.429, 4.408, 0.674], [8.486, 4.249, 8.951], [8.685, 0.674, 6.074], [4.223, 4.389, 8.235], [3.89, 3.523, 3.716], [4.142, 8.862, 3.053], [8.433, 8.106, 5.155], [0.174, 2.311, 7.443], [9.694, 9.839, 1.763], [4.799, 1.276, 2.731], [8.294, 9.031, 9.377], [3.048, 6.691, 6.367], [1.059, 4.783, 8.161], [2.197, 1.93, 8.969], [3.227, 9.377, 6.847], [4.999, 0.104, 5.13], [6.235, 2.603, 4.479], [9.094, 6.22, 7.507], [0.953, 7.83, 6.801], [0.444, 8.602, 3.929], [8.718, 2.083, 2.313], [7.632, 4.815, 4.087], [6.736, 9.614, 3.177], [5.414, 6.481, 3.174], [3.868, 1.744, 6.979], [8.492, 4.624, 1.567], [5.632, 9.6, 9.458], [9.975, 2.583, 4.78], [2.227, 4.174, 5.704], [6.643, 7.568, 8.077], [5.875, 4.823, 5.979], [8.754, 7.148, 2.654], [1.28, 1.564, 2.346], [6.072, 4.908, 9.973], [3.959, 7.335, 0.934], [7.051, 7.451, 0.685], [10.033, 6.229, 10.053], [1.137, 4.183, 2.795], [0.003, 5.944, 4.596], [5.183, 2.486, 9.787], [2.532, 0.884, 4.728], [2.753, 7.747, 8.781], [2.885, 6.555, 3.184], [3.049, 9.861, 0.456], [7.991, 3.294, 6.309], [6.032, 3.637, 2.097], [1.491, 7.948, 1.118]], "Sc": [[0.977, 5.815, 6.323], [2.64, 3.408, 7.585], [9.247, 8.002, 0.825], [4.171, 0.874, 9.162], [9.3, 4.045, 3.259], [7.019, 5.845, 2.031], [1.951, 2.831, 4.035]], "Si": [[0.692, 1.373, 8.722], [4.184, 7.282, 2.55], [9.955, 1.355, 1.548], [5.26, 10.006, 3.538], [6.934, 3.89, 5.19], [2.512, 7.984, 7.192], [4.655, 4.072, 9.785], [9.692, 5.317, 8.752], [9.229, 2.195, 6.18], [5.23, 2.791, 3.173], [2.809, 8.301, 0.205], [3.632, 0.571, 5.896], [6.748, 8.431, 9.455], [9.45, 7.357, 4.128]], "Y": [[8.602, 10.072, 3.951], [7.488, 3.071, 0.497], [1.823, 5.573, 1.36], [4.0, 5.426, 4.888], [9.046, 8.691, 7.282], [1.93, 9.606, 2.774], [6.795, 5.468, 7.926]]}}, "run_times": ["a learned potential's quench at 7 K/ps in LAMMPS, 4 melts to a run, 4 runs (399 to 401 atoms): 4,276 to 5,055 s each on 4 vCPUs (AMD EPYC).", "a learned potential's quench of 6 small cells in LAMMPS (80 atoms): 306 s on 4 vCPUs (AMD EPYC).", "r²SCAN relaxation, 6 runs (77 to 80 atoms): 35 to 67 s each on 16 vCPUs (AMD EPYC).", "r²SCAN single point, 6 runs (77 to 80 atoms): 6 to 12 s each on 16 vCPUs (AMD EPYC, Intel Xeon).", "HSE06 single point, 6 runs (77 to 80 atoms): 19 to 22 s each on 16 vCPUs (AMD EPYC)."]}